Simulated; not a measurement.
{"formula": "Mg5Zn3", "space_group": "I4/mcm", "property": "plasma frequency and Fermi velocity", "method": {"name": "r²SCAN", "program": "The DFT code and BoltzTraP2 26.3.1", "known_error": "In our tests on 28 metals, its plasma frequencies missed the measured ones by 13% in the median and were mostly too high, most of all in the magnets Fe and FeSn, at 1.7 and 2.6 times the measured."}, "notes": ["BoltzTraP2 interpolated the bands from 3434 irreducible k-points. The sums over the Fermi surface are at 300 K, without spin–orbit coupling. The plasma frequency is Drude's, unscreened. All electrons are taken to have one mean free path λ, which isn't calculated. Correlations that make electrons heavier are left out."], "caution": "The crystal's structure or ground state is in some doubt; see the notes after the results.", "structure": {"cell": {"a": 6.966, "c": 12.727}, "sites": [["Mg", "4c", 0, 0, 0], ["Mg", "16l", 0.1664, 0.6664, 0.1509], ["Zn", "4a", 0, 0, 0.25], ["Zn", "8h", 0.3731, 0.8731, 0]], "relaxed_in": "r²SCAN", "starting_structure": "a guess, made by putting other elements into another crystal's structure, and relaxing or resizing it with learned potentials"}, "values": {"plasma_frequency_eV": 5.81, "rms_fermi_velocity_1e5_m_per_s": 8.35, "resistivity_times_mean_free_path_1e-16_ohm_m2": 13.0, "lowest_plasma_frequency_eV": 5.8, "highest_plasma_frequency_eV": 5.82, "resistivity_times_mean_free_path_along_best_axis_1e-16_ohm_m2": 12.9, "resistivity_times_mean_free_path_along_worst_axis_1e-16_ohm_m2": 13.2}, "ground_state": {"method": "r²SCAN", "program": "dft", "energy_above_hull_meV_per_atom": 45, "magnetic_order": "none"}, "notes_on_the_results": {"notes": ["The plasma frequency is 5.80 eV in the ab plane and 5.82 along c, with a root mean square of 5.81. On their own k-mesh, these sums have 0.36 states per eV and atom at the Fermi level.", "The resistivity times λ is 12.9 × 10⁻¹⁶ Ω m² in the ab plane and 13.2 along c, with a harmonic mean of 13.0.", "The remaining notes are on the crystal's structure and ground state.", "Another structure of this formula, one built by analogy with a form of Mg₅Hg₃, in space group P6_3/mcm, lies 13 meV per atom below the crystal."]}, "run_times": {"this_property": ["r²SCAN single point with band energies, 12 runs (16 atoms, 147 k-points): from 10 s (bands at 30 k-points) to 1.8 min (bands at 1,717 k-points) on 16 vCPUs, summing to 9.0 min.", "BoltzTraP2, band interpolation and Boltzmann transport, 5 runs (16 atoms, 9 bands): from 6 s (30 irreducible k-points) to 18 s (1,221 irreducible k-points) on 4 vCPUs (AMD EPYC), summing to 56 s.", "BoltzTraP2, band interpolation and Boltzmann transport (16 atoms, 9 bands, 3,434 irreducible k-points): 61 s on 32 vCPUs (Intel Xeon).", "Together these used 3.0 vCPU-hours."]}}